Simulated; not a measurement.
{"series": "On bare α-Al₂O₃(0001), one Al atom takes 3 Cl and then 1 of a neutral base", "what_changes": "the ligand", "about": "These values are gathered from the members' own records, and the series may have further members that aren't given here. A pair of members is compared in the methods that have both. The methods disagree on it if two put it in opposite orders, each by more than any stated margin, and it's otherwise too close to tell if one is within that margin. Signs are counted likewise. A percentage is null where the mean size is within the margin. Agreement between methods doesn't show that they're right.", "quantities": [{"quantity": "the energy to take up the last ligand, in eV", "methods_and_checks": ["A model of a step in thermal atomic layer etching. Materials and reagents are varied systematically, so this pair needn't be a known or workable etch. Each value is the energy of its equation's right side less the left, so a large positive one is a very unfavourable step. What isn't in square brackets is a gas. Each gas is the one written molecule, though some would condense or form dimers, as those of Al and Ga do strongly. Plane-wave PAW DFT, with no zero-point terms. Learned potentials proposed the structures, r²SCAN+rVV10 converged them, and any other method is a single point on those. RPBE has no dispersion term, so can put a state that dispersion binds, as it does a large adsorbed molecule, far too high. This sort of step hasn't been checked against measurements on surfaces. With two or more ligands on the atom, one search alone can miss a far lower form. "], "members": [{"member": "CH₃CN", "note": "[Al with 3 Cl, 3 H] + CH₃CN → [Al with 3 Cl and 1 CH₃CN, 3 H]. With 3 Cl, the Al atom has moved 5.6 Å from its site. With 3 Cl and 1 CH₃CN, the Al atom has moved 4.5 Å from its site, and is already partly removed. With 3 Cl and 1 CH₃CN, a ligand is mainly bonded to a neighbouring Al atom. In r²SCAN+rVV10 the last CH₃CN's uptake costs energy. Only forms that hold it on this Al atom were counted, so that state may be a forced one, whose energy includes the cost of opening the site, or a lower form was missed. The bonds that tie the atom to the surface fall from 3 to 1. By a learned potential, the surface with 3 Cl and 1 CH₃CN on its Al atom and 3 H on its O atoms is metastable by about 2.8 eV.", "r²SCAN+rVV10": 1.42, "HSE06-D3(BJ)": 1.39, "rev-vdW-DF2": 1.42, "RPBE": 1.93, "ωB97M-V": 1.48}, {"member": "CO", "note": "[Al with 3 Cl, 3 H] + CO → [Al with 3 Cl and 1 CO, 3 H]. With 3 Cl, the Al atom has moved 5.6 Å from its site. With 3 Cl and 1 CO, 1 of the surface's own O has changed site. That state's energy includes this, on which the methods can differ much. With 3 Cl and 1 CO, the Al atom has moved 5.1 Å from its site, and is already partly removed. In r²SCAN+rVV10 the last CO's uptake costs energy. Only forms that hold it on this Al atom were counted, so that state may be a forced one, whose energy includes the cost of opening the site, or a lower form was missed. The bonds that tie the atom to the surface fall from 3 to 2. By a learned potential, the surface with 3 Cl and 1 CO on its Al atom and 3 H on its O atoms is metastable by about 2.5 eV.", "r²SCAN+rVV10": 2.21, "HSE06-D3(BJ)": 2.34, "rev-vdW-DF2": 2.0, "RPBE": 1.87, "ωB97M-V": 2.37}, {"member": "DME", "note": "[Al with 3 Cl, 3 H] + DME → [Al with 3 Cl and 1 DME, 3 H]. With 3 Cl, the Al atom has moved 5.6 Å from its site. With 3 Cl and 1 DME, the Al atom has moved 4.5 Å from its site, and is already partly removed. In r²SCAN+rVV10 the last DME's uptake costs energy. Only forms that hold it on this Al atom were counted, so that state may be a forced one, whose energy includes the cost of opening the site, or a lower form was missed. The bonds that tie the atom to the surface fall from 3 to 1. DME is 1,2-dimethoxyethane. By a learned potential, the surface with 3 Cl and 1 DME on its Al atom and 3 H on its O atoms is metastable by about 2.7 eV.", "r²SCAN+rVV10": 0.58, "HSE06-D3(BJ)": 0.64, "rev-vdW-DF2": 0.71, "RPBE": 1.93, "ωB97M-V": 0.49}, {"member": "NH₃", "note": "[Al with 3 Cl, 3 H] + NH₃ → [Al with 3 Cl and 1 NH₃, 3 H]. With 3 Cl, the Al atom has moved 5.6 Å from its site. With 3 Cl and 1 NH₃, the Al atom has moved 4.6 Å from its site, and is already partly removed. In r²SCAN+rVV10 the last NH₃'s uptake costs energy. Only forms that hold it on this Al atom were counted, so that state may be a forced one, whose energy includes the cost of opening the site, or a lower form was missed. The bonds that tie the atom to the surface fall from 3 to 1. By a learned potential, the surface with 3 Cl and 1 NH₃ on its Al atom and 3 H on its O atoms is metastable by about 2.7 eV.", "r²SCAN+rVV10": 1.04, "HSE06-D3(BJ)": 1.02, "rev-vdW-DF2": 1.03, "RPBE": 1.35, "ωB97M-V": 1.09}, {"member": "NMe₃", "note": "[Al with 3 Cl, 3 H] + NMe₃ → [Al with 3 Cl and 1 NMe₃, 3 H]. With 3 Cl, the Al atom has moved 5.6 Å from its site. With 3 Cl and 1 NMe₃, the Al atom has moved 6.3 Å from its site, and is already partly removed. In r²SCAN+rVV10 the last NMe₃'s uptake costs energy. Only forms that hold it on this Al atom were counted, so that state may be a forced one, whose energy includes the cost of opening the site, or a lower form was missed. The bonds that tie the atom to the surface fall from 3 to 1. NMe₃ is trimethylamine. By a learned potential, the surface with 3 Cl and 1 NMe₃ on its Al atom and 3 H on its O atoms is metastable by about 3.5 eV.", "r²SCAN+rVV10": 1.34, "HSE06-D3(BJ)": 1.3, "rev-vdW-DF2": 1.35, "ωB97M-V": 1.25}, {"member": "N₂H₄", "note": "[Al with 3 Cl, 3 H] + N₂H₄ → [Al with 3 Cl and 1 N₂H₄, 3 H]. With 3 Cl, the Al atom has moved 5.6 Å from its site. With 3 Cl and 1 N₂H₄, the Al atom has moved 4.6 Å from its site, and is already partly removed. In r²SCAN+rVV10 the last N₂H₄'s uptake costs energy. Only forms that hold it on this Al atom were counted, so that state may be a forced one, whose energy includes the cost of opening the site, or a lower form was missed. The bonds that tie the atom to the surface fall from 3 to 1. By a learned potential, the surface with 3 Cl and 1 N₂H₄ on its Al atom and 3 H on its O atoms is metastable by about 2.0 eV.", "r²SCAN+rVV10": 0.39, "HSE06-D3(BJ)": 0.47, "rev-vdW-DF2": 0.44, "RPBE": 1.16, "ωB97M-V": 0.45}, {"member": "PEt₃", "note": "[Al with 3 Cl, 3 H] + PEt₃ → [Al with 3 Cl and 1 PEt₃, 3 H]. With 3 Cl, the Al atom has moved 5.6 Å from its site. With 3 Cl and 1 PEt₃, the Al atom has moved 4.7 Å from its site, and is already partly removed. With 3 Cl and 1 PEt₃, a ligand is mainly bonded to a neighbouring Al atom. In r²SCAN+rVV10 the last PEt₃'s uptake costs energy. Only forms that hold it on this Al atom were counted, so that state may be a forced one, whose energy includes the cost of opening the site, or a lower form was missed. The bonds that tie the atom to the surface fall from 3 to 1. PEt₃ is triethylphosphine. By a learned potential, the surface with 3 Cl and 1 PEt₃ on its Al atom and 3 H on its O atoms is metastable by about 3.0 eV.", "r²SCAN+rVV10": 0.95, "HSE06-D3(BJ)": 0.69, "rev-vdW-DF2": 0.98, "RPBE": 2.01, "ωB97M-V": 0.93}, {"member": "PMe₃", "note": "[Al with 3 Cl, 3 H] + PMe₃ → [Al with 3 Cl and 1 PMe₃, 3 H]. With 3 Cl, the Al atom has moved 5.6 Å from its site. With 3 Cl and 1 PMe₃, the Al atom has moved 4.6 Å from its site, and is already partly removed. With 3 Cl and 1 PMe₃, a ligand is mainly bonded to a neighbouring Al atom. In r²SCAN+rVV10 the last PMe₃'s uptake costs energy. Only forms that hold it on this Al atom were counted, so that state may be a forced one, whose energy includes the cost of opening the site, or a lower form was missed. The bonds that tie the atom to the surface fall from 3 to 1. PMe₃ is trimethylphosphine. By a learned potential, the surface with 3 Cl and 1 PMe₃ on its Al atom and 3 H on its O atoms is metastable by about 2.9 eV.", "r²SCAN+rVV10": 1.08, "HSE06-D3(BJ)": 0.87, "rev-vdW-DF2": 1.09, "RPBE": 1.79, "ωB97M-V": 1.12}, {"member": "THF", "note": "[Al with 3 Cl, 3 H] + THF → [Al with 3 Cl and 1 THF, 3 H]. With 3 Cl, the Al atom has moved 5.6 Å from its site. With 3 Cl and 1 THF, the Al atom has moved 4.7 Å from its site, and is already partly removed. In r²SCAN+rVV10 the last THF's uptake costs energy. Only forms that hold it on this Al atom were counted, so that state may be a forced one, whose energy includes the cost of opening the site, or a lower form was missed. The bonds that tie the atom to the surface fall from 3 to 1. THF is tetrahydrofuran. By a learned potential, the surface with 3 Cl and 1 THF on its Al atom and 3 H on its O atoms is metastable by about 3.2 eV.", "r²SCAN+rVV10": 1.35, "HSE06-D3(BJ)": 1.32, "rev-vdW-DF2": 1.38, "RPBE": 2.23, "ωB97M-V": 1.27}, {"member": "TMEDA", "note": "[Al with 3 Cl, 3 H] + TMEDA → [Al with 3 Cl and 1 TMEDA, 3 H]. With 3 Cl, the Al atom has moved 5.6 Å from its site. With 3 Cl and 1 TMEDA, the Al atom has moved 5.0 Å from its site, and is already partly removed. In r²SCAN+rVV10 the last TMEDA's uptake costs energy. Only forms that hold it on this Al atom were counted, so that state may be a forced one, whose energy includes the cost of opening the site, or a lower form was missed. The bonds that tie the atom to the surface fall from 3 to 1. TMEDA is tetramethylethylenediamine. By a learned potential, the surface with 3 Cl and 1 TMEDA on its Al atom and 3 H on its O atoms is metastable by about 2.8 eV.", "r²SCAN+rVV10": 0.21, "HSE06-D3(BJ)": 0.16, "rev-vdW-DF2": 0.3, "RPBE": 1.72, "ωB97M-V": 0.08}, {"member": "en", "note": "[Al with 3 Cl, 3 H] + en → [Al with 3 Cl and 1 en, 3 H]. With 3 Cl, the Al atom has moved 5.6 Å from its site. With 3 Cl and 1 en, the Al atom has moved 4.4 Å from its site, and is already partly removed. en is ethylenediamine. By a learned potential, the surface with 3 Cl and 1 en on its Al atom and 3 H on its O atoms is metastable by about 1.9 eV.", "r²SCAN+rVV10": -0.46, "HSE06-D3(BJ)": -0.48, "rev-vdW-DF2": -0.36, "RPBE": 0.64, "ωB97M-V": -0.45}, {"member": "py", "note": "[Al with 3 Cl, 3 H] + pyridine → [Al with 3 Cl and 1 py, 3 H]. With 3 Cl, the Al atom has moved 5.6 Å from its site. With 3 Cl and 1 py, the Al atom has moved 4.6 Å from its site, and is already partly removed. With 3 Cl and 1 py, a ligand is mainly bonded to a neighbouring Al atom. In r²SCAN+rVV10 the last py's uptake costs energy. Only forms that hold it on this Al atom were counted, so that state may be a forced one, whose energy includes the cost of opening the site, or a lower form was missed. The bonds that tie the atom to the surface fall from 3 to 1. py is pyridine. By a learned potential, the surface with 3 Cl and 1 py on its Al atom and 3 H on its O atoms is metastable by about 3.0 eV.", "r²SCAN+rVV10": 1.11, "HSE06-D3(BJ)": 1.04, "rev-vdW-DF2": 1.1, "RPBE": 1.7, "ωB97M-V": 1.09}]}, {"quantity": "the energy for the atom to leave with its ligands, in eV", "methods_and_checks": ["A model of a step in thermal atomic layer etching. Materials and reagents are varied systematically, so this pair needn't be a known or workable etch. Each value is the energy of its equation's right side less the left, so a large positive one is a very unfavourable step. What isn't in square brackets is a gas. Each gas is the one written molecule, though some would condense or form dimers, as those of Al and Ga do strongly. Plane-wave PAW DFT, with no zero-point terms. Learned potentials proposed the structures, r²SCAN+rVV10 converged them, and any other method is a single point on those. RPBE has no dispersion term, so can put a state that dispersion binds, as it does a large adsorbed molecule, far too high. This sort of step hasn't been checked against measurements on surfaces. With two or more ligands on the atom, one search alone can miss a far lower form. "], "members": [{"member": "CH₃CN", "note": "[Al with 3 Cl and 1 CH₃CN, 3 H] → [vacancy, 3 H] + AlCl₃(CH₃CN). With 3 Cl and 1 CH₃CN, the Al atom has moved 4.5 Å from its site, and is already partly removed. With 3 Cl and 1 CH₃CN, a ligand is mainly bonded to a neighbouring Al atom. In r²SCAN+rVV10 the last CH₃CN's uptake costs energy. Only forms that hold it on this Al atom were counted, so that state may be a forced one, whose energy includes the cost of opening the site, or a lower form was missed. The bonds that tie the atom to the surface fall from 3 to 1. By a learned potential, the surface with 3 Cl and 1 CH₃CN on its Al atom and 3 H on its O atoms is metastable by about 2.8 eV.", "r²SCAN+rVV10": 2.9, "HSE06-D3(BJ)": 3.15, "rev-vdW-DF2": 2.63, "RPBE": 1.18, "ωB97M-V": 2.9}, {"member": "CO", "note": "[Al with 3 Cl and 1 CO, 3 H] → [vacancy, 3 H] + AlCl₃(CO). With 3 Cl and 1 CO, 1 of the surface's own O has changed site. That state's energy includes this, on which the methods can differ much. With 3 Cl and 1 CO, the Al atom has moved 5.1 Å from its site, and is already partly removed. In r²SCAN+rVV10 the last CO's uptake costs energy. Only forms that hold it on this Al atom were counted, so that state may be a forced one, whose energy includes the cost of opening the site, or a lower form was missed. The bonds that tie the atom to the surface fall from 3 to 2. By a learned potential, the surface with 3 Cl and 1 CO on its Al atom and 3 H on its O atoms is metastable by about 2.5 eV.", "r²SCAN+rVV10": 2.82, "HSE06-D3(BJ)": 2.91, "rev-vdW-DF2": 2.7, "RPBE": 1.82, "ωB97M-V": 2.78}, {"member": "DME", "note": "[Al with 3 Cl and 1 DME, 3 H] → [vacancy, 3 H] + AlCl₃(DME). With 3 Cl and 1 DME, the Al atom has moved 4.5 Å from its site, and is already partly removed. In r²SCAN+rVV10 the last DME's uptake costs energy. Only forms that hold it on this Al atom were counted, so that state may be a forced one, whose energy includes the cost of opening the site, or a lower form was missed. The bonds that tie the atom to the surface fall from 3 to 1. By a learned potential, the surface with 3 Cl and 1 DME on its Al atom and 3 H on its O atoms is metastable by about 2.7 eV.", "r²SCAN+rVV10": 3.6, "HSE06-D3(BJ)": 3.8, "rev-vdW-DF2": 3.23, "RPBE": 1.4, "ωB97M-V": 3.65}, {"member": "NH₃", "note": "[Al with 3 Cl and 1 NH₃, 3 H] → [vacancy, 3 H] + AlCl₃(NH₃). With 3 Cl and 1 NH₃, the Al atom has moved 4.6 Å from its site, and is already partly removed. In r²SCAN+rVV10 the last NH₃'s uptake costs energy. Only forms that hold it on this Al atom were counted, so that state may be a forced one, whose energy includes the cost of opening the site, or a lower form was missed. The bonds that tie the atom to the surface fall from 3 to 1. By a learned potential, the surface with 3 Cl and 1 NH₃ on its Al atom and 3 H on its O atoms is metastable by about 2.7 eV.", "r²SCAN+rVV10": 2.89, "HSE06-D3(BJ)": 3.12, "rev-vdW-DF2": 2.65, "RPBE": 1.39, "ωB97M-V": 2.86}, {"member": "NMe₃", "note": "[Al with 3 Cl and 1 NMe₃, 3 H] → [vacancy, 3 H] + AlCl₃(NMe₃). With 3 Cl and 1 NMe₃, the Al atom has moved 6.3 Å from its site, and is already partly removed. In r²SCAN+rVV10 the last NMe₃'s uptake costs energy. Only forms that hold it on this Al atom were counted, so that state may be a forced one, whose energy includes the cost of opening the site, or a lower form was missed. The bonds that tie the atom to the surface fall from 3 to 1. By a learned potential, the surface with 3 Cl and 1 NMe₃ on its Al atom and 3 H on its O atoms is metastable by about 3.5 eV.", "r²SCAN+rVV10": 2.35, "HSE06-D3(BJ)": 2.62, "rev-vdW-DF2": 2.12, "ωB97M-V": 2.4}, {"member": "N₂H₄", "note": "[Al with 3 Cl and 1 N₂H₄, 3 H] → [vacancy, 3 H] + AlCl₃(N₂H₄). With 3 Cl and 1 N₂H₄, the Al atom has moved 4.6 Å from its site, and is already partly removed. In r²SCAN+rVV10 the last N₂H₄'s uptake costs energy. Only forms that hold it on this Al atom were counted, so that state may be a forced one, whose energy includes the cost of opening the site, or a lower form was missed. The bonds that tie the atom to the surface fall from 3 to 1. By a learned potential, the surface with 3 Cl and 1 N₂H₄ on its Al atom and 3 H on its O atoms is metastable by about 2.0 eV.", "r²SCAN+rVV10": 3.45, "HSE06-D3(BJ)": 3.62, "rev-vdW-DF2": 3.16, "RPBE": 1.58, "ωB97M-V": 3.43}, {"member": "PEt₃", "note": "[Al with 3 Cl and 1 PEt₃, 3 H] → [vacancy, 3 H] + AlCl₃(PEt₃). With 3 Cl and 1 PEt₃, the Al atom has moved 4.7 Å from its site, and is already partly removed. With 3 Cl and 1 PEt₃, a ligand is mainly bonded to a neighbouring Al atom. In r²SCAN+rVV10 the last PEt₃'s uptake costs energy. Only forms that hold it on this Al atom were counted, so that state may be a forced one, whose energy includes the cost of opening the site, or a lower form was missed. The bonds that tie the atom to the surface fall from 3 to 1. By a learned potential, the surface with 3 Cl and 1 PEt₃ on its Al atom and 3 H on its O atoms is metastable by about 3.0 eV.", "r²SCAN+rVV10": 2.91, "HSE06-D3(BJ)": 3.29, "rev-vdW-DF2": 2.64, "RPBE": 0.82, "ωB97M-V": 3.0}, {"member": "PMe₃", "note": "[Al with 3 Cl and 1 PMe₃, 3 H] → [vacancy, 3 H] + AlCl₃(PMe₃). With 3 Cl and 1 PMe₃, the Al atom has moved 4.6 Å from its site, and is already partly removed. With 3 Cl and 1 PMe₃, a ligand is mainly bonded to a neighbouring Al atom. In r²SCAN+rVV10 the last PMe₃'s uptake costs energy. Only forms that hold it on this Al atom were counted, so that state may be a forced one, whose energy includes the cost of opening the site, or a lower form was missed. The bonds that tie the atom to the surface fall from 3 to 1. By a learned potential, the surface with 3 Cl and 1 PMe₃ on its Al atom and 3 H on its O atoms is metastable by about 2.9 eV.", "r²SCAN+rVV10": 2.89, "HSE06-D3(BJ)": 3.24, "rev-vdW-DF2": 2.63, "RPBE": 1.05, "ωB97M-V": 2.94}, {"member": "THF", "note": "[Al with 3 Cl and 1 THF, 3 H] → [vacancy, 3 H] + AlCl₃(THF). With 3 Cl and 1 THF, the Al atom has moved 4.7 Å from its site, and is already partly removed. In r²SCAN+rVV10 the last THF's uptake costs energy. Only forms that hold it on this Al atom were counted, so that state may be a forced one, whose energy includes the cost of opening the site, or a lower form was missed. The bonds that tie the atom to the surface fall from 3 to 1. By a learned potential, the surface with 3 Cl and 1 THF on its Al atom and 3 H on its O atoms is metastable by about 3.2 eV.", "r²SCAN+rVV10": 2.63, "HSE06-D3(BJ)": 2.92, "rev-vdW-DF2": 2.38, "RPBE": 0.8, "ωB97M-V": 2.69}, {"member": "TMEDA", "note": "[Al with 3 Cl and 1 TMEDA, 3 H] → [vacancy, 3 H] + AlCl₃(TMEDA). With 3 Cl and 1 TMEDA, the Al atom has moved 5.0 Å from its site, and is already partly removed. In r²SCAN+rVV10 the last TMEDA's uptake costs energy. Only forms that hold it on this Al atom were counted, so that state may be a forced one, whose energy includes the cost of opening the site, or a lower form was missed. The bonds that tie the atom to the surface fall from 3 to 1. By a learned potential, the surface with 3 Cl and 1 TMEDA on its Al atom and 3 H on its O atoms is metastable by about 2.8 eV.", "r²SCAN+rVV10": 3.53, "HSE06-D3(BJ)": 3.83, "rev-vdW-DF2": 3.25, "RPBE": 1.49, "ωB97M-V": 3.58}, {"member": "en", "note": "[Al with 3 Cl and 1 en, 3 H] → [vacancy, 3 H] + AlCl₃(en). With 3 Cl and 1 en, the Al atom has moved 4.4 Å from its site, and is already partly removed. By a learned potential, the surface with 3 Cl and 1 en on its Al atom and 3 H on its O atoms is metastable by about 1.9 eV.", "r²SCAN+rVV10": 4.03, "HSE06-D3(BJ)": 4.26, "rev-vdW-DF2": 3.72, "RPBE": 2.05, "ωB97M-V": 4.03}, {"member": "py", "note": "[Al with 3 Cl and 1 py, 3 H] → [vacancy, 3 H] + AlCl₃(py). With 3 Cl and 1 py, the Al atom has moved 4.6 Å from its site, and is already partly removed. With 3 Cl and 1 py, a ligand is mainly bonded to a neighbouring Al atom. In r²SCAN+rVV10 the last py's uptake costs energy. Only forms that hold it on this Al atom were counted, so that state may be a forced one, whose energy includes the cost of opening the site, or a lower form was missed. The bonds that tie the atom to the surface fall from 3 to 1. By a learned potential, the surface with 3 Cl and 1 py on its Al atom and 3 H on its O atoms is metastable by about 3.0 eV.", "r²SCAN+rVV10": 2.69, "HSE06-D3(BJ)": 2.97, "rev-vdW-DF2": 2.44, "RPBE": 1.04, "ωB97M-V": 2.72}]}, {"quantity": "the energy of the whole removal from this site, in eV", "methods_and_checks": ["A model of a step in thermal atomic layer etching. Materials and reagents are varied systematically, so this pair needn't be a known or workable etch. Each value is the energy of its equation's right side less the left, so a large positive one is a very unfavourable step. What isn't in square brackets is a gas. Each gas is the one written molecule, though some would condense or form dimers, as those of Al and Ga do strongly. Plane-wave PAW DFT, with no zero-point terms. Learned potentials proposed the structures, r²SCAN+rVV10 converged them, and any other method is a single point on those. RPBE has no dispersion term, so can put a state that dispersion binds, as it does a large adsorbed molecule, far too high. This sort of step hasn't been checked against measurements on surfaces. With two or more ligands on the atom, one search alone can miss a far lower form. "], "members": [{"member": "CH₃CN", "note": "[surface] + 3 HCl + CH₃CN → [vacancy, 3 H] + AlCl₃(CH₃CN).", "r²SCAN+rVV10": -2.7, "HSE06-D3(BJ)": -2.5, "rev-vdW-DF2": -2.4, "RPBE": -2.22, "ωB97M-V": -2.48}, {"member": "CO", "note": "[surface] + 3 HCl + CO → [vacancy, 3 H] + AlCl₃(CO).", "r²SCAN+rVV10": -2.0, "HSE06-D3(BJ)": -1.79, "rev-vdW-DF2": -1.75, "RPBE": -1.64, "ωB97M-V": -1.71}, {"member": "DME", "note": "[surface] + 3 HCl + DME → [vacancy, 3 H] + AlCl₃(DME).", "r²SCAN+rVV10": -2.86, "HSE06-D3(BJ)": -2.6, "rev-vdW-DF2": -2.51, "RPBE": -2.01, "ωB97M-V": -2.73}, {"member": "NH₃", "note": "[surface] + 3 HCl + NH₃ → [vacancy, 3 H] + AlCl₃(NH₃).", "r²SCAN+rVV10": -3.11, "HSE06-D3(BJ)": -2.9, "rev-vdW-DF2": -2.78, "RPBE": -2.59, "ωB97M-V": -2.91}, {"member": "NMe₃", "note": "[surface] + 3 HCl + NMe₃ → [vacancy, 3 H] + AlCl₃(NMe₃).", "r²SCAN+rVV10": -3.34, "HSE06-D3(BJ)": -3.12, "rev-vdW-DF2": -2.99, "RPBE": -2.53, "ωB97M-V": -3.21}, {"member": "N₂H₄", "note": "[surface] + 3 HCl + N₂H₄ → [vacancy, 3 H] + AlCl₃(N₂H₄).", "r²SCAN+rVV10": -3.2, "HSE06-D3(BJ)": -2.95, "rev-vdW-DF2": -2.85, "RPBE": -2.59, "ωB97M-V": -2.98}, {"member": "PEt₃", "note": "[surface] + 3 HCl + PEt₃ → [vacancy, 3 H] + AlCl₃(PEt₃).", "r²SCAN+rVV10": -3.17, "HSE06-D3(BJ)": -3.06, "rev-vdW-DF2": -2.83, "RPBE": -2.5, "ωB97M-V": -2.93}, {"member": "PMe₃", "note": "[surface] + 3 HCl + PMe₃ → [vacancy, 3 H] + AlCl₃(PMe₃).", "r²SCAN+rVV10": -3.06, "HSE06-D3(BJ)": -2.94, "rev-vdW-DF2": -2.73, "RPBE": -2.48, "ωB97M-V": -2.8}, {"member": "THF", "note": "[surface] + 3 HCl + THF → [vacancy, 3 H] + AlCl₃(THF).", "r²SCAN+rVV10": -3.05, "HSE06-D3(BJ)": -2.79, "rev-vdW-DF2": -2.7, "RPBE": -2.3, "ωB97M-V": -2.9}, {"member": "TMEDA", "note": "[surface] + 3 HCl + TMEDA → [vacancy, 3 H] + AlCl₃(TMEDA).", "r²SCAN+rVV10": -3.29, "HSE06-D3(BJ)": -3.05, "rev-vdW-DF2": -2.91, "RPBE": -2.12, "ωB97M-V": -3.19}, {"member": "en", "note": "[surface] + 3 HCl + en → [vacancy, 3 H] + AlCl₃(en).", "r²SCAN+rVV10": -3.45, "HSE06-D3(BJ)": -3.25, "rev-vdW-DF2": -3.09, "RPBE": -2.63, "ωB97M-V": -3.28}, {"member": "py", "note": "[surface] + 3 HCl + pyridine → [vacancy, 3 H] + AlCl₃(py).", "r²SCAN+rVV10": -3.23, "HSE06-D3(BJ)": -3.03, "rev-vdW-DF2": -2.91, "RPBE": -2.59, "ωB97M-V": -3.05}], "agreement": {"margin": 0.03, "all methods but RPBE": {"on_each_member's_sign": {"agree": 12, "disagree": 0}, "on_each_pair's_order": {"agree": 54, "disagree": 3, "too_close_to_tell": 9}}, "all methods": {"on_each_member's_sign": {"agree": 12, "disagree": 0}, "on_each_pair's_order": {"agree": 41, "disagree": 15, "too_close_to_tell": 10}}, "HSE06-D3(BJ) against r²SCAN+rVV10": {"on_each_member's_sign": {"agree": 12, "disagree": 0}, "on_each_pair's_order": {"agree": 58, "disagree": 1, "too_close_to_tell": 7}, "mean_difference": 0.207, "mean_absolute_difference_as_percent_of_the_mean_size": 6.8, "mean_absolute_difference_in_changes_between_members_as_percent_of_their_mean_size": 13.5}, "rev-vdW-DF2 against r²SCAN+rVV10": {"on_each_member's_sign": {"agree": 12, "disagree": 0}, "on_each_pair's_order": {"agree": 62, "disagree": 0, "too_close_to_tell": 4}, "mean_difference": 0.334, "mean_absolute_difference_as_percent_of_the_mean_size": 11.0, "mean_absolute_difference_in_changes_between_members_as_percent_of_their_mean_size": 9.0}, "ωB97M-V against r²SCAN+rVV10": {"on_each_member's_sign": {"agree": 12, "disagree": 0}, "on_each_pair's_order": {"agree": 59, "disagree": 0, "too_close_to_tell": 7}, "mean_difference": 0.191, "mean_absolute_difference_as_percent_of_the_mean_size": 6.3, "mean_absolute_difference_in_changes_between_members_as_percent_of_their_mean_size": 17.4}, "RPBE against r²SCAN+rVV10": {"on_each_member's_sign": {"agree": 12, "disagree": 0}, "on_each_pair's_order": {"agree": 47, "disagree": 12, "too_close_to_tell": 7}, "mean_difference": 0.688, "mean_absolute_difference_as_percent_of_the_mean_size": 22.7, "mean_absolute_difference_in_changes_between_members_as_percent_of_their_mean_size": 61.1}}}, {"quantity": "the energy of the whole removal from the bulk crystal, in eV", "methods_and_checks": ["A model of a step in thermal atomic layer etching. Materials and reagents are varied systematically, so this pair needn't be a known or workable etch. Each value is the energy of its equation's right side less the left, so a large positive one is a very unfavourable step. What isn't in square brackets is a gas. Each gas is the one written molecule, though some would condense or form dimers, as those of Al and Ga do strongly. Plane-wave PAW DFT, with no zero-point terms. Learned potentials proposed the structures, r²SCAN+rVV10 converged them, and any other method is a single point on those. RPBE has no dispersion term, so can put a state that dispersion binds, as it does a large adsorbed molecule, far too high. This sort of step hasn't been checked against measurements on surfaces. With two or more ligands on the atom, one search alone can miss a far lower form. "], "members": [{"member": "CH₃CN", "note": "[Al's share of the crystal] + 3 HCl + CH₃CN → AlCl₃(CH₃CN) + 1.5 H₂O.", "r²SCAN+rVV10": 0.22, "HSE06-D3(BJ)": 0.27, "rev-vdW-DF2": 0.16, "RPBE": -0.51, "ωB97M-V": 0.36}, {"member": "CO", "note": "[Al's share of the crystal] + 3 HCl + CO → AlCl₃(CO) + 1.5 H₂O.", "r²SCAN+rVV10": 0.92, "HSE06-D3(BJ)": 0.98, "rev-vdW-DF2": 0.81, "RPBE": 0.06, "ωB97M-V": 1.13}, {"member": "DME", "note": "[Al's share of the crystal] + 3 HCl + DME → AlCl₃(DME) + 1.5 H₂O.", "r²SCAN+rVV10": 0.07, "HSE06-D3(BJ)": 0.17, "rev-vdW-DF2": 0.06, "RPBE": -0.3, "ωB97M-V": 0.11}, {"member": "NH₃", "note": "[Al's share of the crystal] + 3 HCl + NH₃ → AlCl₃(NH₃) + 1.5 H₂O.", "r²SCAN+rVV10": -0.18, "HSE06-D3(BJ)": -0.14, "rev-vdW-DF2": -0.21, "RPBE": -0.89, "ωB97M-V": -0.08}, {"member": "NMe₃", "note": "[Al's share of the crystal] + 3 HCl + NMe₃ → AlCl₃(NMe₃) + 1.5 H₂O.", "r²SCAN+rVV10": -0.42, "HSE06-D3(BJ)": -0.35, "rev-vdW-DF2": -0.42, "RPBE": -0.83, "ωB97M-V": -0.37}, {"member": "N₂H₄", "note": "[Al's share of the crystal] + 3 HCl + N₂H₄ → AlCl₃(N₂H₄) + 1.5 H₂O.", "r²SCAN+rVV10": -0.27, "HSE06-D3(BJ)": -0.19, "rev-vdW-DF2": -0.29, "RPBE": -0.88, "ωB97M-V": -0.14}, {"member": "PEt₃", "note": "[Al's share of the crystal] + 3 HCl + PEt₃ → AlCl₃(PEt₃) + 1.5 H₂O.", "r²SCAN+rVV10": -0.24, "HSE06-D3(BJ)": -0.29, "rev-vdW-DF2": -0.26, "RPBE": -0.79, "ωB97M-V": -0.09}, {"member": "PMe₃", "note": "[Al's share of the crystal] + 3 HCl + PMe₃ → AlCl₃(PMe₃) + 1.5 H₂O.", "r²SCAN+rVV10": -0.14, "HSE06-D3(BJ)": -0.17, "rev-vdW-DF2": -0.16, "RPBE": -0.78, "ωB97M-V": 0.04}, {"member": "THF", "note": "[Al's share of the crystal] + 3 HCl + THF → AlCl₃(THF) + 1.5 H₂O.", "r²SCAN+rVV10": -0.13, "HSE06-D3(BJ)": -0.03, "rev-vdW-DF2": -0.13, "RPBE": -0.6, "ωB97M-V": -0.06}, {"member": "TMEDA", "note": "[Al's share of the crystal] + 3 HCl + TMEDA → AlCl₃(TMEDA) + 1.5 H₂O.", "r²SCAN+rVV10": -0.36, "HSE06-D3(BJ)": -0.29, "rev-vdW-DF2": -0.34, "RPBE": -0.42, "ωB97M-V": -0.36}, {"member": "en", "note": "[Al's share of the crystal] + 3 HCl + en → AlCl₃(en) + 1.5 H₂O.", "r²SCAN+rVV10": -0.53, "HSE06-D3(BJ)": -0.49, "rev-vdW-DF2": -0.53, "RPBE": -0.93, "ωB97M-V": -0.45}, {"member": "py", "note": "[Al's share of the crystal] + 3 HCl + pyridine → AlCl₃(py) + 1.5 H₂O.", "r²SCAN+rVV10": -0.3, "HSE06-D3(BJ)": -0.27, "rev-vdW-DF2": -0.34, "RPBE": -0.89, "ωB97M-V": -0.21}], "agreement": {"margin": 0.03, "all methods but RPBE": {"on_each_member's_sign": {"agree": 10, "disagree": 1, "too_close_to_tell": 1}, "on_each_pair's_order": {"agree": 54, "disagree": 2, "too_close_to_tell": 10}}, "all methods": {"on_each_member's_sign": {"agree": 8, "disagree": 3, "too_close_to_tell": 1}, "on_each_pair's_order": {"agree": 42, "disagree": 14, "too_close_to_tell": 10}}, "HSE06-D3(BJ) against r²SCAN+rVV10": {"on_each_member's_sign": {"agree": 11, "disagree": 0, "too_close_to_tell": 1}, "on_each_pair's_order": {"agree": 58, "disagree": 0, "too_close_to_tell": 8}, "mean_difference": 0.0467, "mean_absolute_difference_as_percent_of_the_mean_size": 19.0, "mean_absolute_difference_in_changes_between_members_as_percent_of_their_mean_size": 13.1}, "rev-vdW-DF2 against r²SCAN+rVV10": {"on_each_member's_sign": {"agree": 12, "disagree": 0}, "on_each_pair's_order": {"agree": 62, "disagree": 0, "too_close_to_tell": 4}, "mean_difference": -0.0242, "mean_absolute_difference_as_percent_of_the_mean_size": 8.7, "mean_absolute_difference_in_changes_between_members_as_percent_of_their_mean_size": 9.3}, "ωB97M-V against r²SCAN+rVV10": {"on_each_member's_sign": {"agree": 11, "disagree": 1}, "on_each_pair's_order": {"agree": 59, "disagree": 0, "too_close_to_tell": 7}, "mean_difference": 0.103, "mean_absolute_difference_as_percent_of_the_mean_size": 32.8, "mean_absolute_difference_in_changes_between_members_as_percent_of_their_mean_size": 18.4}, "RPBE against r²SCAN+rVV10": {"on_each_member's_sign": {"agree": 10, "disagree": 2}, "on_each_pair's_order": {"agree": 48, "disagree": 12, "too_close_to_tell": 6}, "mean_difference": -0.533, "mean_absolute_difference_as_percent_of_the_mean_size": 169.3, "mean_absolute_difference_in_changes_between_members_as_percent_of_their_mean_size": 60.8}}}]}